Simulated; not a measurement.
{"series": "Adsorption of PH3 on monoclinic ZrO₂(-111)", "what_changes": "how the surface is ended", "about": "These values are gathered from the members' own records, and the series may have further members that aren't given here. A pair of members is compared in the methods that have both. The methods disagree on it if two put it in opposite orders, each by more than any stated margin, and it's otherwise too close to tell if one is within that margin. Signs are counted likewise. A percentage is null where the mean size is within the margin. Agreement between methods doesn't show that they're right.", "quantities": [{"quantity": "adsorption energy, in eV", "methods_and_checks": ["Plane-wave PAW DFT, with one adsorbate in a periodic slab's cell. A learned potential proposed the poses, r²SCAN+rVV10 relaxed the best, and the other functionals took its lowest structure, which they relaxed again on metals and left as it was elsewhere, so another form may be lower in them. Each value is for the lowest structure found in which the adsorbate stays whole, counted from the clean slab and the free adsorbate, and is negative for binding. A member that reacted in every start, or in effect in its lowest structure, is missing. Reactions weren't searched for and no barrier was calculated, so a member with no remark on a lower product may be only metastable too. Members can also differ in their cell, as each one's coverage shows, and unlike surfaces in their slab's thickness and in how fully they're ended."], "members": [{"member": "bare monoclinic ZrO₂(-111)", "note": "0.8 per nm²; P bonded to the surface's Zr at 2.88 Å; its class is unchecked against measurements", "r²SCAN+rVV10": -0.7, "rev-vdW-DF2": -0.63, "RPBE-D3": -0.59, "HSE06-D3": -0.82, "ωB97M-V": -0.71}, {"member": "fluorinated monoclinic ZrO₂(-111), with 18.0 F per nm²", "note": "0.8 per nm²; P bonded to the surface's Zr at 2.97 Å, with 1 Zr–F bond of the slab opened; counted from a metastable form of the clean slab; its class is unchecked against measurements", "r²SCAN+rVV10": -0.65, "rev-vdW-DF2": -0.55, "RPBE-D3": -0.44, "HSE06-D3": -0.81, "ωB97M-V": -0.65}, {"member": "hydroxylated monoclinic ZrO₂(-111), with 4.5 bridging OH per nm²", "note": "0.8 per nm²; P bonded to the surface's Zr at 2.95 Å; its class is unchecked against measurements", "r²SCAN+rVV10": -0.6, "rev-vdW-DF2": -0.53, "RPBE-D3": -0.51, "HSE06-D3": -0.72, "ωB97M-V": -0.62}, {"member": "hydroxylated monoclinic ZrO₂(-111), with 2.3 terminal OH, 2.3 bridging OH and 2.3 H₂O per nm²", "note": "0.8 per nm²; P bonded to the surface's Zr at 2.91 Å; its class is unchecked against measurements", "r²SCAN+rVV10": -0.65, "rev-vdW-DF2": -0.56, "RPBE-D3": -0.54, "HSE06-D3": -0.75, "ωB97M-V": -0.64}], "agreement": {"margin": 0.05, "all methods": {"on_each_member's_sign": {"agree": 4, "disagree": 0}, "on_each_pair's_order": {"agree": 1, "disagree": 2, "too_close_to_tell": 3}}, "rev-vdW-DF2 against r²SCAN+rVV10": {"on_each_member's_sign": {"agree": 4, "disagree": 0}, "on_each_pair's_order": {"agree": 1, "disagree": 0, "too_close_to_tell": 5}, "mean_difference": 0.0825, "mean_absolute_difference_as_percent_of_the_mean_size": 12.7, "mean_absolute_difference_in_changes_between_members_as_percent_of_their_mean_size": null}, "RPBE-D3 against r²SCAN+rVV10": {"on_each_member's_sign": {"agree": 4, "disagree": 0}, "on_each_pair's_order": {"agree": 1, "disagree": 0, "too_close_to_tell": 5}, "mean_difference": 0.13, "mean_absolute_difference_as_percent_of_the_mean_size": 20.0, "mean_absolute_difference_in_changes_between_members_as_percent_of_their_mean_size": null}, "HSE06-D3 against r²SCAN+rVV10": {"on_each_member's_sign": {"agree": 4, "disagree": 0}, "on_each_pair's_order": {"agree": 1, "disagree": 0, "too_close_to_tell": 5}, "mean_difference": -0.125, "mean_absolute_difference_as_percent_of_the_mean_size": 19.2, "mean_absolute_difference_in_changes_between_members_as_percent_of_their_mean_size": null}, "ωB97M-V against r²SCAN+rVV10": {"on_each_member's_sign": {"agree": 4, "disagree": 0}, "on_each_pair's_order": {"agree": 1, "disagree": 0, "too_close_to_tell": 5}, "mean_difference": -0.005, "mean_absolute_difference_as_percent_of_the_mean_size": 1.5, "mean_absolute_difference_in_changes_between_members_as_percent_of_their_mean_size": null}}}]}